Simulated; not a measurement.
{"formula": "Mg4B6O13", "space_group": "I-43m", "property": "orbital make-up of the electronic states", "method": {"name": "r²SCAN, with Löwdin's projections of the states", "program": "our DFT code", "known_error": "In our tests on 61 crystals, our DFT code and VASP agreed within 0.05 eV on a centre and 1 point on a share nine times in ten, but another choice of orbitals often changes a share by 10 to 60% of itself, and typically moves a centre by 0.1 eV, or by 0.3 for an early metal's d and 0.7 for a metal's p."}, "notes": ["Our DFT code projects the states on free atoms' orbitals, made orthogonal by Löwdin's method, and our own script averages over energy, so counts and shares are approximate.", "A shell's centre is the mean energy of the middle 80% of its filled states, over all its element's atoms, and its marks are the means around their 10% and 90% points. Its count includes its share of the bonds, so a formally empty shell has one too.", "What a shell has below the lowest energy that is counted, as in the 2s bands of N, O and F, is left out, so its count can be short.", "Energies are from the valence-band top, and states are counted down to −12 eV. A shell may have gaps between its marks, so its centre is a mean and needn't be a level. Weight in a distant band can pull a mark far out, and the centre too.", "The shares of the highest filled and the lowest empty state are means over any states that are degenerate with them. Those within 0.3 eV can differ, since a flatter band nearby can outweigh that state.", "The remaining notes are on the crystal's structure and ground state.", "The gap in r²SCAN is typically 20 to 30% too narrow, by our tests."], "caution": "Some of these results are doubtful; see the notes after them.", "values": {"filled_shells": {"B 2p": {"electrons_per_atom": 1.1, "centre_eV": -5.38, "lower_mark_eV": -7.5, "upper_mark_eV": -2.4}, "O 2p": {"electrons_per_atom": 5.1, "centre_eV": -2.74, "lower_mark_eV": -7.0, "upper_mark_eV": -0.4}}, "shares_within_0.3_eV_of_the_valence_band_top_percent": {"O 2p": 98, "the rest": 1}, "shares_within_0.3_eV_of_the_conduction_band_bottom_percent": {"O 2p": 6, "B 2p": 1, "the rest": 93}, "shares_of_the_highest_filled_state_percent": {"O 2p": 99, "the rest": 1}, "shares_of_the_lowest_empty_state_percent": {"O 2p": 4, "the rest": 96}}, "structure": {"cell": {"a": 7.48}, "sites": [["Mg", "8c", 0.1552, 0.1552, 0.1552], ["B", "12d", 0.25, 0.5, 0], ["O", "2a", 0, 0, 0], ["O", "24g", 0.1408, 0.1408, 0.4164]], "relaxed_in": "r²SCAN", "starting_structure": "a guess, made by putting other elements into another crystal's structure, and relaxing or resizing it with learned potentials"}, "ground_state": {"method": "r²SCAN", "program": "our DFT code", "energy_above_hull_meV_per_atom": 19, "magnetic_order": "none"}, "notes_on_the_results": {"notes": ["The rest of the states lies in shells that aren't named, such as most elements' outer s, or in no orbital, as between the atoms. At the conduction-band bottom it is so large that the named shells are a poor description. Most metals' empty p shells aren't projected on, so their neighbours' counts and shares take in part of that weight."]}, "run_times": {"this_property": ["Our DFT code, r²SCAN single point with density of states (23 atoms, 5×5×5 k-mesh, 11×11×11 k-mesh for the density of states): 17 s on 16 vCPUs (AMD EPYC)."]}}